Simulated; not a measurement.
{"series": "Adsorption of SiCl2 on α-Al₂O₃(0001)", "what_changes": "how the surface is ended", "about": "These values are gathered from the members' own records, and the series may have further members that aren't given here. A pair of members is compared in the methods that have both. The methods disagree on it if two put it in opposite orders, each by more than any stated margin, and it's otherwise too close to tell if one is within that margin. Signs are counted likewise. A percentage is null where the mean size is within the margin. Agreement between methods doesn't show that they're right.", "quantities": [{"quantity": "adsorption energy, in eV", "methods_and_checks": ["Plane-wave PAW DFT, with one adsorbate in a periodic slab's cell. A learned potential proposed the poses, r²SCAN+rVV10 relaxed the best, and the other functionals took its lowest structure, which they relaxed again on metals and left as it was elsewhere, so another form may be lower in them. Each value is for the lowest structure found in which the adsorbate stays whole, counted from the clean slab and the free adsorbate, and is negative for binding. A member that reacted in every start, or in effect in its lowest structure, is missing. Reactions weren't searched for and no barrier was calculated, so a member with no remark on a lower product may be only metastable too. Members can also differ in their cell, as each one's coverage shows, and unlike surfaces in their slab's thickness and in how fully they're ended."], "members": [{"member": "fluorinated α-Al₂O₃(0001), with 15.3 bridging F per nm²", "note": "0.7 per nm²; no bond to the surface; its class is unchecked against measurements", "r²SCAN+rVV10": -0.29, "rev-vdW-DF2": -0.25, "RPBE-D3": -0.31, "HSE06-D3": -0.42, "ωB97M-V": -0.32}, {"member": "hydroxylated α-Al₂O₃(0001), with 15.3 bridging OH per nm²", "note": "0.7 per nm²; Si bonded to the surface's O at 1.80 Å, hydrogen-bonded; its class is unchecked against measurements", "r²SCAN+rVV10": -1.66, "rev-vdW-DF2": -1.48, "RPBE-D3": -1.45, "HSE06-D3": -1.84, "ωB97M-V": -1.57}], "agreement": {"margin": 0.05, "all methods": {"on_each_member's_sign": {"agree": 2, "disagree": 0}, "on_each_pair's_order": {"agree": 1, "disagree": 0}}, "rev-vdW-DF2 against r²SCAN+rVV10": {"on_each_member's_sign": {"agree": 2, "disagree": 0}, "on_each_pair's_order": {"agree": 1, "disagree": 0}, "mean_difference": 0.11, "mean_absolute_difference_as_percent_of_the_mean_size": 11.3, "mean_absolute_difference_in_changes_between_members_as_percent_of_their_mean_size": 10.2}, "RPBE-D3 against r²SCAN+rVV10": {"on_each_member's_sign": {"agree": 2, "disagree": 0}, "on_each_pair's_order": {"agree": 1, "disagree": 0}, "mean_difference": 0.095, "mean_absolute_difference_as_percent_of_the_mean_size": 11.8, "mean_absolute_difference_in_changes_between_members_as_percent_of_their_mean_size": 16.8}, "HSE06-D3 against r²SCAN+rVV10": {"on_each_member's_sign": {"agree": 2, "disagree": 0}, "on_each_pair's_order": {"agree": 1, "disagree": 0}, "mean_difference": -0.155, "mean_absolute_difference_as_percent_of_the_mean_size": 15.9, "mean_absolute_difference_in_changes_between_members_as_percent_of_their_mean_size": 3.6}, "ωB97M-V against r²SCAN+rVV10": {"on_each_member's_sign": {"agree": 2, "disagree": 0}, "on_each_pair's_order": {"agree": 1, "disagree": 0}, "mean_difference": 0.03, "mean_absolute_difference_as_percent_of_the_mean_size": 6.2, "mean_absolute_difference_in_changes_between_members_as_percent_of_their_mean_size": 8.8}}}]}